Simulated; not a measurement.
{"material": "C2/m NbSb₂(20-1) on Pbca ZnAs(001)", "family": "metals on semiconductors and insulators", "design": {"substrate": "ZnAs", "film": "NbSb2", "fit": 1}, "method": "One abrupt interface between two stoichiometric slabs in vacuum, at 0 K, with the film strained to the substrate. Indices are on the axes of each space group's standard setting. Each crystal was relaxed beforehand in r²SCAN+rVV10 in VASP. The learned potential PET-MAD ranked its faces and endings, and with D3 chose the arrangement, and but for magnetic metals and some other magnets set the film's thinning and inner displacements and each slab's far face, which DFT holds as they are. r²SCAN+rVV10 in our DFT code (PAW, 480 eV, dipole correction) relaxed up to 6 Å on each side of the interface, and the same atoms of each slab alone, for up to three pairs of endings. The values are those of the pair with the highest work of separation less the cost of its two cuts, which is the potential's less what the bare slabs gain in DFT. Band edges are those of the unstrained bulk crystals in HSE06, plus any spin–orbit shift, lined up by the atoms' potentials in each slab's middle, and followed to the interface along any field there. The spin–orbit shifts of ZnAs are from r²SCAN in VASP.", "check_against_measurements": {"summary": "The barriers were compared with published measurements on 249 pairs, whatever face was measured and with a pair's two barriers related by its measured gap, and were 0.45 eV off for electrons and 0.53 for holes (root mean square), with the largest misses on wide gaps. Their differences between two substrates under one metal beat predicting none, though for electrons only narrowly without the gaps of over 5 eV, but those between two metals on one substrate didn't: they were 0.44 eV off against 0.38, though 70% of those measured at 0.2 eV or more had the right sign. The works were compared with those of 62 pairs, mostly from liquid drops on ceramics or glass and then raised by 28% (the median by which the solid metals' calculated surface energies exceed their liquids' measured surface tensions), and were 0.76 J/m² too high on average, most of all on nitrides, SiC and diamond, and their differences were worse than predicting none (1.04 against 0.54 J/m²). The dipole is unchecked. Where two metals' barriers were calculated to differ by 0.65 eV or more, the measured difference was typically a third of that, so a ranking of metals is the calculation's, and may not hold in real contacts. The 25 electron barriers that were calculated at 0.6 eV or less, with 1.5 eV or more for holes, were 0.5 eV too low on average. About a fifth of the library was added after this comparison: most of its magnets, ordered alloys and semimetals, every crystal of over 24 atoms, and those with Pr, Nd or a noble gas. Eleven electron barriers with those metals, seven of them Cr's, were then 0.77 eV off, or 0.43 without Cr on BN, which was 2.2 eV too low. Three more were stopped unfinished.", "properties": {"electron barrier": {"bar": "missed, with an error in a change of substrate of 0.63 eV, against a bar of 0.40 and 1.31 for predicting no change", "least_change_taken_as_resolved": "0.65 eV"}, "hole barrier": {"bar": "missed, with an error in a change of substrate of 0.80 eV, against a bar of 0.40 and 1.71 for predicting no change", "least_change_taken_as_resolved": "0.8 eV"}}, "failed": {"a barrier's change between two metals on one substrate": "an error of 0.44 eV, against a bar of 0.40 and 0.38 for predicting no change", "work of separation": "an error in a change of 1.04 J/m², against a bar of 0.45 and 0.54 for predicting no change"}}, "known_limit": "Against measurements of liquid metals on crystals with a gap, this method's works of separation did worse than predicting no change. They are those of ideal, clean faces, and can be many times the measured ones, above all on diamond, SiC and nitrides.", "warnings": ["Nothing tests how far the two crystals would react in time, or whether this interface could be grown. Other faces, endings or oxygen contents can give very different values."], "caution": "Some of these results are doubtful; see the notes after them.", "substrate": {"formula": "ZnAs", "space_group": "Pbca", "lattice_lengths_A": [5.661, 7.215, 7.531], "face": "(001)", "cells_in_the_ending": 1, "outer_planes_before_relaxing": "Zn₂As₂, Zn₂As₂ at 1.9 Å", "on_the_relaxed_bare_face": "each element's outermost atom lies at a depth of 0.0 Å for As and 0.6 Å for Zn", "hse06_gap_eV": 0.91, "r2scan_rvv10_gap_without_spin_orbit_coupling_eV": 0.78, "spin_orbit_coupling_included": true, "bare_ionisation_energy_eV": 4.84, "bare_electron_affinity_eV": 3.93}, "film": {"formula": "NbSb2", "space_group": "C2/m", "lattice_lengths_A": [10.262, 3.658, 8.371], "face": "(20-1)", "cells_in_the_ending": 1, "outer_planes_before_relaxing": "Sb, Sb at 0.3 Å, Nb at 1.0 Å, Nb at 2.1 Å", "on_the_relaxed_bare_face": "each element's outermost atom lies at a depth of 0.0 Å for Sb and 0.9 Å for Nb", "note": "The lattice lengths are the unstrained crystal's, and the bare levels the strained film's.", "bare_work_function_eV": 4.81}, "fit": "3 cells of NbSb₂(20-1) on 2 of ZnAs(001), with [1-32] along [110], in 81.7 Å² and 150 atoms; the film is strained by +3.2% and −1.2% in the plane and −0.3% along its normal", "values": {"electron_barrier_eV": 0.75, "hole_barrier_eV": 0.16, "work_of_separation_J_per_m2": 0.9, "shortest_distance_across_A": 2.55, "interface_dipole_eV": 0.13}, "standard_errors": {}, "definitions": {"electron_barrier_eV": "The substrate's conduction edge less the Fermi level.", "hole_barrier_eV": "The Fermi level less the substrate's valence edge.", "work_of_separation_J_per_m2": "The energy to part the interface into two relaxed slabs, with the film still strained.", "shortest_distance_across_A": "The shortest distance between an atom of the substrate and one of the film.", "interface_dipole_eV": "How far joining raises the film's levels against the substrate's, from where a common vacuum level puts them."}, "search": ["the learned potential PET-MAD, with D3's dispersion, relaxed 32 placings, and has a work of separation of 1.08 J/m² for this one", "ZnAs ends, before relaxing and in one cell of its face, in Zn₂As₂, Zn₂As₂ at 1.9 Å", "NbSb₂ ends, before relaxing and in one cell of its face, in Sb, Sb at 0.3 Å, Nb at 1.0 Å, Nb at 2.1 Å"], "other_endings": [], "bonding": "shortest distance across 2.55 Å (Sb–Zn, the film's atom first); contacts within 1.17 times their covalent radii and 0.7 Å of both atoms' shortest: Sb–Zn 6.1 per nm² at 2.55–3.01 Å, Nb–Zn 1.2 per nm² at 2.63 Å, Sb–As 2.4 per nm² at 2.80–2.84 Å, Nb–As 2.4 per nm² at 2.95–3.12 Å", "structure": {"cell_A": [[5.661, 7.215, 0.0], [-5.661, 7.215, 0.0], [0.0, 0.0, 50.4]], "symbols": "Zn Zn As As As As Zn Zn Zn Zn As As As As Zn Zn Zn Zn As As As As Zn Zn Zn Zn As As As As Zn Zn Zn Zn As As As As Zn Zn Zn Zn As As As As Zn Zn Zn Zn As As As As Zn Zn Zn Zn As As As As Zn Zn Zn Zn As As As As Zn Zn Zn Zn As As As As Zn Zn Zn Zn As As As As Zn Zn Zn Zn As As As As Zn Zn Sb Sb Nb Nb Sb Sb Sb Sb Nb Nb Sb Sb Sb Sb Nb Nb Sb Sb Sb Sb Nb Nb Sb Sb Sb Sb Nb Nb Sb Sb Sb Sb Nb Nb Sb Sb Sb Sb Nb Nb Sb Sb Sb Sb Nb Nb Sb Sb Sb Sb Nb Nb Sb Sb", "substrate_atoms": 96, "positions_from_the_learned_potential_A": [[2.89, 6.19, 7.91], [-0.07, 2.58, 7.91], [-2.06, 11.21, 7.36], [-0.77, 7.61, 7.36], [2.08, 3.06, 9.02], [0.74, 6.67, 9.02], [-2.36, 8.22, 9.32], [-0.49, 11.83, 9.32], [0.28, 0.87, 11.0], [2.55, 4.47, 11.0], [-0.8, 10.3, 11.26], [3.63, 6.69, 11.26], [0.78, 4.14, 12.78], [-3.61, 7.75, 12.78], [-0.22, 13.59, 13.02], [-2.61, 9.99, 13.02], [2.61, 6.38, 14.77], [0.22, 2.77, 14.77], [-2.05, 11.36, 15.01], [-0.78, 7.75, 15.01], [2.05, 3.07, 16.54], [0.78, 6.68, 16.54], [-2.61, 8.05, 16.78], [-0.22, 11.66, 16.78], [0.22, 0.84, 18.54], [2.61, 4.44, 18.54], [-0.78, 10.29, 18.78], [3.61, 6.68, 18.78], [0.78, 4.14, 20.31], [-3.61, 7.75, 20.31], [-0.22, 13.59, 20.55], [-2.61, 9.99, 20.55], [2.61, 6.38, 22.3], [0.22, 2.77, 22.3], [-2.05, 11.36, 22.54], [-0.78, 7.75, 22.54], [2.06, 3.05, 24.02], [0.78, 6.74, 24.12], [-2.62, 8.03, 24.35], [-0.21, 11.62, 24.36], [0.14, 0.89, 25.94], [2.54, 4.7, 25.74], [-0.75, 10.17, 26.33], [3.67, 6.72, 26.34], [0.85, 4.48, 27.51], [-3.98, 7.83, 27.86], [-0.08, 13.32, 27.8], [-2.88, 10.1, 27.62], [-2.77, 6.19, 7.91], [-0.07, 9.8, 7.91], [-2.06, 4.0, 7.36], [4.89, 7.61, 7.36], [2.08, 10.28, 9.02], [-4.92, 6.67, 9.02], [3.31, 8.22, 9.32], [-0.49, 4.62, 9.32], [0.28, 8.08, 11.0], [-3.11, 4.47, 11.0], [-0.8, 3.09, 11.26], [-2.03, 6.69, 11.26], [0.78, 11.36, 12.78], [2.05, 7.75, 12.78], [-0.22, 6.38, 13.02], [3.05, 9.99, 13.02], [-3.05, 6.38, 14.77], [0.22, 9.99, 14.77], [-2.05, 4.14, 15.01], [4.88, 7.75, 15.01], [2.05, 10.29, 16.54], [-4.88, 6.68, 16.54], [3.05, 8.05, 16.78], [-0.22, 4.44, 16.78], [0.22, 8.05, 18.54], [-3.05, 4.44, 18.54], [-0.78, 3.07, 18.78], [-2.05, 6.68, 18.78], [0.78, 11.36, 20.31], [2.05, 7.75, 20.31], [-0.22, 6.38, 20.55], [3.05, 9.99, 20.55], [-3.05, 6.38, 22.3], [0.22, 9.99, 22.3], [-2.05, 4.14, 22.54], [4.88, 7.75, 22.54], [2.05, 10.29, 24.06], [-4.89, 6.66, 24.05], [3.05, 8.07, 24.3], [-0.19, 4.52, 24.2], [0.22, 7.92, 26.26], [-2.93, 4.44, 25.99], [-0.7, 3.18, 26.18], [-2.26, 6.73, 26.46], [0.96, 11.12, 27.79], [2.14, 7.65, 28.0], [-0.65, 6.48, 28.3], [3.23, 9.8, 27.78], [-2.77, 9.7, 43.04], [2.9, 6.56, 42.8], [-0.88, 11.69, 42.02], [2.9, 8.84, 40.91], [4.78, 6.79, 40.37], [-2.77, 10.9, 40.0], [-0.88, 9.02, 38.01], [-0.88, 13.13, 37.69], [2.9, 3.85, 37.07], [4.78, 8.18, 35.91], [2.9, 6.12, 35.29], [-0.88, 10.23, 34.97], [4.77, 8.29, 32.91], [2.85, 5.26, 32.65], [-0.84, 10.53, 32.12], [2.7, 7.52, 30.82], [-0.95, 12.82, 30.23], [-2.6, 9.66, 30.11], [1.0, 9.7, 43.04], [-4.65, 6.56, 42.8], [-2.77, 4.47, 42.02], [1.01, 1.63, 40.91], [-2.77, 6.79, 40.37], [1.01, 10.9, 40.0], [2.9, 9.02, 38.01], [-2.76, 5.91, 37.69], [1.01, 11.07, 37.07], [-2.76, 8.18, 35.91], [-4.65, 6.12, 35.29], [2.9, 10.23, 34.97], [-2.72, 8.37, 32.98], [1.09, 12.55, 32.57], [2.9, 10.38, 32.03], [-4.46, 7.53, 30.72], [-2.68, 5.44, 30.08], [0.88, 9.64, 30.11], [-0.88, 2.49, 43.04], [-0.88, 6.56, 42.8], [1.0, 4.47, 42.02], [-0.88, 8.84, 40.91], [1.01, 6.79, 40.37], [-0.88, 3.68, 40.0], [1.01, 1.8, 38.01], [1.01, 5.91, 37.69], [-0.87, 3.85, 37.07], [1.01, 8.18, 35.91], [-0.87, 6.12, 35.29], [1.01, 3.02, 34.97], [0.98, 8.36, 33.0], [-0.91, 5.21, 32.64], [0.98, 3.13, 32.05], [-0.85, 7.5, 30.96], [1.0, 5.35, 30.26], [-0.88, 2.23, 29.95]], "relaxed_positions_A": [[2.89, 6.19, 7.91], [-0.07, 2.58, 7.91], [-2.06, 11.21, 7.36], [-0.77, 7.61, 7.36], [2.08, 3.06, 9.02], [0.74, 6.67, 9.02], [-2.36, 8.22, 9.32], [-0.49, 11.83, 9.32], [0.28, 0.87, 11.0], [2.55, 4.47, 11.0], [-0.8, 10.3, 11.26], [3.63, 6.69, 11.26], [0.78, 4.14, 12.78], [-3.61, 7.75, 12.78], [-0.22, 13.59, 13.02], [-2.61, 9.99, 13.02], [2.61, 6.38, 14.77], [0.22, 2.77, 14.77], [-2.05, 11.36, 15.01], [-0.78, 7.75, 15.01], [2.05, 3.07, 16.54], [0.78, 6.68, 16.54], [-2.61, 8.05, 16.78], [-0.22, 11.66, 16.78], [0.22, 0.84, 18.54], [2.61, 4.44, 18.54], [-0.78, 10.29, 18.78], [3.61, 6.68, 18.78], [0.78, 4.14, 20.31], [-3.61, 7.75, 20.31], [-0.22, 13.59, 20.55], [-2.61, 9.99, 20.55], [2.61, 6.38, 22.3], [0.22, 2.77, 22.3], [-2.05, 11.36, 22.54], [-0.78, 7.75, 22.54], [2.05, 3.03, 24.02], [0.78, 6.71, 24.1], [-2.61, 8.02, 24.37], [-0.22, 11.59, 24.39], [0.13, 0.89, 25.93], [2.77, 4.56, 25.77], [-0.73, 10.08, 26.37], [3.71, 6.68, 26.34], [0.92, 4.68, 27.48], [-4.04, 7.85, 27.86], [-0.08, 13.27, 27.88], [-2.9, 10.15, 27.73], [-2.77, 6.19, 7.91], [-0.07, 9.8, 7.91], [-2.06, 4.0, 7.36], [4.89, 7.61, 7.36], [2.08, 10.28, 9.02], [-4.92, 6.67, 9.02], [3.31, 8.22, 9.32], [-0.49, 4.62, 9.32], [0.28, 8.08, 11.0], [-3.11, 4.47, 11.0], [-0.8, 3.09, 11.26], [-2.03, 6.69, 11.26], [0.78, 11.36, 12.78], [2.05, 7.75, 12.78], [-0.22, 6.38, 13.02], [3.05, 9.99, 13.02], [-3.05, 6.38, 14.77], [0.22, 9.99, 14.77], [-2.05, 4.14, 15.01], [4.88, 7.75, 15.01], [2.05, 10.29, 16.54], [-4.88, 6.68, 16.54], [3.05, 8.05, 16.78], [-0.22, 4.44, 16.78], [0.22, 8.05, 18.54], [-3.05, 4.44, 18.54], [-0.78, 3.07, 18.78], [-2.05, 6.68, 18.78], [0.78, 11.36, 20.31], [2.05, 7.75, 20.31], [-0.22, 6.38, 20.55], [3.05, 9.99, 20.55], [-3.05, 6.38, 22.3], [0.22, 9.99, 22.3], [-2.05, 4.14, 22.54], [4.88, 7.75, 22.54], [2.06, 10.27, 24.07], [-4.89, 6.63, 24.03], [3.06, 8.05, 24.33], [-0.2, 4.5, 24.23], [0.31, 7.8, 26.31], [-2.87, 4.4, 26.02], [-0.61, 3.22, 26.26], [-2.3, 6.71, 26.46], [1.0, 11.08, 27.81], [2.22, 7.65, 28.0], [-0.95, 7.01, 28.49], [3.31, 9.79, 27.82], [-2.86, 9.67, 43.19], [2.81, 6.52, 42.95], [-0.97, 11.65, 42.16], [2.81, 8.81, 41.05], [4.69, 6.76, 40.52], [-2.86, 10.86, 40.14], [-0.97, 8.98, 38.15], [-0.96, 13.09, 37.83], [2.81, 3.82, 37.21], [4.69, 8.15, 36.05], [2.81, 6.09, 35.43], [-0.97, 10.2, 35.11], [4.69, 8.3, 33.05], [2.79, 5.27, 32.74], [-0.95, 10.45, 32.23], [2.72, 7.49, 30.9], [-1.06, 12.71, 30.26], [-2.74, 9.61, 30.21], [0.91, 9.67, 43.19], [-4.74, 6.52, 42.95], [-2.86, 4.44, 42.16], [0.92, 1.59, 41.05], [-2.86, 6.76, 40.52], [0.92, 10.86, 40.14], [2.81, 8.98, 38.15], [-2.85, 5.88, 37.83], [0.92, 11.03, 37.21], [-2.85, 8.15, 36.05], [-4.74, 6.09, 35.43], [2.81, 10.2, 35.11], [-2.86, 8.35, 33.11], [0.96, 12.5, 32.68], [2.81, 10.37, 32.16], [-4.68, 7.54, 30.9], [-2.86, 5.46, 30.19], [0.83, 9.62, 30.19], [-0.97, 2.45, 43.19], [-0.97, 6.52, 42.95], [0.91, 4.44, 42.16], [-0.97, 8.81, 41.05], [0.92, 6.76, 40.52], [-0.97, 3.65, 40.14], [0.92, 1.77, 38.15], [0.92, 5.88, 37.83], [-0.96, 3.82, 37.21], [0.92, 8.15, 36.05], [-0.96, 6.09, 35.43], [0.92, 2.98, 35.11], [0.94, 8.33, 33.09], [-1.02, 5.23, 32.72], [0.9, 3.16, 32.15], [-0.96, 7.52, 31.07], [0.86, 5.37, 30.24], [-0.98, 2.32, 30.09]], "largest_force_eV_per_A": 0.053}, "notes_on_the_results": {"warnings": ["NbSb₂ has few states at its Fermi level, which its faces, strain or doping can therefore move, and it's calculated without spin–orbit coupling.", "The comparison with measurements had no search of the whole zone, and took every spin–orbit shift from r²SCAN, so it doesn't test how the edges of ZnAs are found here."]}, "run_times": ["structure search with the learned potential PET-MAD and D3 (150 atoms): 223 s on 16 vCPUs (AMD EPYC).", "r²SCAN+rVV10 potentials and edges of a bulk crystal in our DFT code (16 atoms): 7 s on 16 vCPUs (AMD EPYC).", "HSE06 band edges of a bulk crystal in our DFT code (16 atoms): 13 s on 16 vCPUs (AMD EPYC).", "r²SCAN+rVV10 relaxation of a slab in our DFT code, 3 runs (54 to 150 atoms): 151 to 686 s each on 16 vCPUs (Intel Xeon).", "r²SCAN+rVV10 single point of a slab in our DFT code (150 atoms): 373 s on 60 vCPUs (AMD EPYC).", "r²SCAN+rVV10 single point of a slab in our DFT code, 2 runs (54 to 96 atoms): 439 to 451 s each on 16 vCPUs (Intel Xeon).", "HSE06 band edges of ZnAs, at listed points and over the zone, in our DFT code (16 atoms): 15 s on 16 vCPUs (AMD EPYC)."]}